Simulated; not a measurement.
{"property": "binding of a point defect to a dislocation", "host": "Au", "host_structure": "fcc", "dislocation": "1/2⟨110⟩ edge dislocation", "burgers_vector": "1/2⟨110⟩, 2.89 Å long", "line": "⟨112⟩", "glide_plane": "{111}", "defect": "Y in place of Au", "series": ["Substitutes for Au, and its vacancy, at the 1/2⟨110⟩ edge dislocation in Au, by defect", "Y in place of Au at the dislocations of Au, by dislocation", "Substitutional Y at the 1/2⟨110⟩ edge dislocation in fcc elements, by host"], "definition": "The defect's energy in the perfect crystal less that at its best place found at the core, each over the same cell without it, so that a positive value means attraction. The defect is defined by the atoms added and removed, and may take any shape.", "cell": "A periodic cell of 744 atoms, 10.0 Å long along the line, has two straight dislocations of opposite sign. Each lies 26 Å from the nearest other, and the cell was strained to cancel its mean normal stresses across the line, which leaves shear stresses of up to 0.5 GPa. Like dislocations repeat every 45 Å on a glide plane, which makes a split or spread core narrower than a lone one. One dislocation takes the defect.", "method": "Plane-wave PAW DFT in our DFT code, at 0 K, with no vibrations or spin–orbit coupling. Every run has a cutoff of 330 eV (the middle of its fade, and below the program's default for many elements), with our DFT code's larger frozen core for Au, and Gaussian smearing of 0.25 eV. PBEsol relaxed the structures, at its own lattice. The values in r²SCAN and RPBE are single points on those, scaled to each one's own volume. Each supercell's energy follows our DFT code's search for lower electronic states, magnetic ones included. The reference is a perfect supercell of 288 atoms with the same length along the line. Forces are under 0.02 eV/Å, with the atoms over 12 Å across the line from the defect held, on a 1×1×2 k-mesh that is shifted by a quarter step. Half-shifted meshes of 2×2×6 and 3×3×6 in the two cells, run from the same moments with no new search, change PBEsol's binding by +0.05 eV, which is added to each method's value. They also decide between places within 0.08 eV.", "search": "At the core the learned potential PET-MAD made 38 relaxations, from unlike sites and from random leaps. DFT relaxed 5 structures: the lowest of those and some sites picked for their strain or bonding. The perfect crystal was searched likewise, with 1 in DFT.", "known_errors": "This kind of calculation narrowly missed its check against measurements. r²SCAN gave 9 of 13 bindings within a factor of 1.5 (median error 18%), while H in Al, N in Fe, O in Ta and Ag in Al were 36 to 70% too weak. Differences between like cases had 13 of 16 signs right, but a median error of 53%, where 50% was allowed. That covers only the hosts Al, Fe, Ni, Cu, Ag, Ta and W. In a test with embedded-atom potentials, this cell bound a vacancy 16% more strongly in Al and 26% more strongly in Cu than a cell over twice as wide. In 5 DFT repeats, a line at least half as long again changed the binding by 0.015 eV (3%) on average. In 11 random cases, a search twice as wide and from another seed changed none by over 0.03 eV (3%). On nine bindings in Al, Cu, Mo and W, eight of them in smaller cells, r²SCAN in VASP differed by 0.012 eV (2%) on average, and by at most 0.035 eV (9%). On 27 in Al, Nb and Ta it differed by 0.029 eV (4%) on average, and most for Fe, whose moments differed too: by 0.12 eV (14%) in Ta, and by 0.23 eV in Nb, where our DFT code found no binding. In 58 tests of r²SCAN, PBEsol and RPBE on small cells, these settings gave forces within 0.5% of those at 600 eV with the default cores.", "binding_energy_eV": {"PBEsol": 0.38, "r²SCAN": 0.4, "RPBE": 0.34}, "agreement": "All find attraction. They span 0.06 eV, or 16% of their mean size.", "by_place": {"about": "PBEsol's binding at each unlike place that it relaxed, on the relaxations' mesh, plus the finer meshes' change of the best place's binding. So the other rows can be 0.1 eV off.", "columns": ["x from the core's middle (Å)", "y", "the clean site's volume (% over the crystal's)", "nearest atoms", "binding (eV)"], "rows": [[-4.7, 1.5, 5.3, "13 Au at 2.88–3.34 Å", 0.38], [-3.2, 1.5, 4.9, "13 Au at 2.88–3.46 Å", 0.37], [15.4, -0.4, 0.0, "12 Au at 2.91–2.95 Å", -0.01, "between the dislocations"], [-5.5, -0.7, -1.3, "13 Au at 2.84–3.44 Å", -0.19], [-4.2, -0.8, -1.4, "12 Au at 2.84–3.24 Å", -0.2]]}, "structures_in_PBEsol": {"about": "Of the main states. Atoms are given in Å from the guest, with z along the line, and at the core y normal to {111}. The crystal's nearest neighbours are 2.89 Å apart. A Löwdin charge depends on its basis, and suits only a comparison of the two places.", "clean_core": {"atoms_unlike_the_crystal's_by_common_neighbour_analysis_in_5.00_ang_of_line": {"hcp": 10, "other": 9}}, "at_the_core": {"ang_from_the_core's_middle": 4.9, "side": "away from the extra half-plane (stretched)", "clean_site's_Voronoi_volume_percent_over_the_crystal's": 5.3, "nearest_atoms": "13 Au at 2.88–3.34 Å", "ang_off_its_site": 0.07, "host_atoms_that_moved_over_0.3_bonds": 0, "Lowdin_charge_e": -0.19, "moment_added_to_the_cell_muB": 0.0, "atoms": ["Y 0.00 0.00 0.00", "Au 0.56 -2.45 -1.40", "Au -0.90 -2.42 1.31", "Au -1.53 2.40 0.68", "Au 1.64 2.33 0.75", "Au 0.05 2.34 -1.80", "Au -1.71 0.08 2.42", "Au 1.49 0.03 -2.58", "Au 1.68 0.05 2.59", "Au -1.60 0.13 -2.64", "Au 3.12 0.04 0.03", "Au -3.15 0.18 -0.14", "Au 1.85 -2.33 1.07", "Au -2.18 -2.24 -1.16", "Au 0.03 2.28 3.13", "Au 3.08 2.26 -1.78", "Au 3.28 -2.34 -1.48", "Au -3.00 2.44 -1.85"]}, "in_the_perfect_crystal": {"nearest_atoms": "12 Au at 2.92–2.93 Å", "ang_off_its_site": 0.0, "host_atoms_that_moved_over_0.3_bonds": 0, "Lowdin_charge_e": -0.3, "moment_added_to_the_cell_muB": 0.0, "atoms": ["Y 0.00 0.00 0.00", "Au -1.46 0.00 2.53", "Au 1.47 0.00 2.53", "Au 1.47 0.00 -2.53", "Au -1.47 0.00 -2.53", "Au 2.93 0.00 0.00", "Au -1.46 2.39 0.84", "Au 1.47 -2.39 -0.84", "Au -2.93 0.00 0.00", "Au 0.00 -2.39 1.69", "Au 0.00 2.39 -1.69", "Au -1.46 -2.40 -0.84", "Au 1.47 2.40 0.84", "Au 0.00 2.36 3.32", "Au 0.00 -2.36 -3.32", "Au -2.88 2.35 -1.66", "Au 2.88 2.35 -1.66", "Au 2.88 -2.36 1.66", "Au -2.88 -2.36 1.66"]}}, "run_times": ["PBEsol relaxation of the host alone in the dipole's cell, with a search for lower electronic states, in our DFT code (744 atoms): 308 s on one H100.", "a search of a defect's sites and shapes, with the learned potential PET-MAD, 2 runs (288 to 744 atoms): 133 to 264 s each on 16 vCPUs (AMD EPYC 9755).", "PBEsol relaxation of the defect in the dipole's cell, with a search for lower electronic states, in our DFT code, 5 runs (744 atoms): 258 to 321 s each on one H100.", "PBEsol single point of the host alone in the dipole's cell, on a finer mesh, in our DFT code (744 atoms): 249 s on one H100.", "PBEsol single point of the defect in the dipole's cell, on a finer mesh, in our DFT code, 2 runs (744 atoms): 189 to 191 s each on one H100.", "r²SCAN single point of the defect in the dipole's cell, with a search for lower electronic states, in our DFT code (744 atoms): 404 s on one H100.", "r²SCAN single point of the host alone in the dipole's cell, with a search for lower electronic states, in our DFT code (744 atoms): 338 s on one H100.", "RPBE single point of the defect in the dipole's cell, with a search for lower electronic states, in our DFT code (744 atoms): 257 s on one H100.", "RPBE single point of the host alone in the dipole's cell, with a search for lower electronic states, in our DFT code (744 atoms): 200 s on one H100.", "PBEsol relaxation of the host alone in the perfect supercell, with a search for lower electronic states, in our DFT code (288 atoms): 30 s on one H100.", "PBEsol relaxation of the defect in the perfect supercell, with a search for lower electronic states, in our DFT code (288 atoms): 41 s on one H100.", "PBEsol single point of the host alone in the perfect supercell, on a finer mesh, in our DFT code (288 atoms): 30 s on one H100.", "PBEsol single point of the defect in the perfect supercell, on a finer mesh, in our DFT code (288 atoms): 35 s on one H100.", "r²SCAN single point of the defect in the perfect supercell, with a search for lower electronic states, in our DFT code (288 atoms): 44 s on one H100.", "r²SCAN single point of the host alone in the perfect supercell, with a search for lower electronic states, in our DFT code (288 atoms): 42 s on one H100.", "RPBE single point of the defect in the perfect supercell, with a search for lower electronic states, in our DFT code (288 atoms): 33 s on one H100.", "RPBE single point of the host alone in the perfect supercell, with a search for lower electronic states, in our DFT code (288 atoms): 31 s on one H100."]}